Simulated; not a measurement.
{"material": "F-43m ZnSe(110) on P6₃/m Si₃N₄(10-10)", "family": "junctions of semiconductors and insulators", "design": {"substrate": "Si3N4", "film": "ZnSe", "fit": 1}, "method": "One abrupt interface between two stoichiometric slabs in vacuum, at 0 K, with the film strained to the substrate. Indices are on the axes of each space group's standard setting. Each crystal was relaxed beforehand in r²SCAN+rVV10 in VASP. The learned potential PET-MAD ranked its faces and endings, and with D3 chose the arrangement, and but for magnetic metals and some other magnets set the film's thinning and inner displacements and each slab's far face, which DFT holds as they are. r²SCAN+rVV10 in our DFT code (PAW, 480 eV, dipole correction) relaxed up to 6 Å on each side of the interface, and the same atoms of each slab alone, for up to three pairs of endings. The values are those of the pair with the highest work of separation less the cost of its two cuts, which is the potential's less what the bare slabs gain in DFT. Band edges are those of the unstrained bulk crystals in HSE06, plus any spin–orbit shift from r²SCAN in VASP, lined up by the atoms' potentials in each slab's middle, and followed to the interface along any field there.", "check_against_measurements": {"summary": "The valence offsets were compared with published measurements on 103 pairs, whatever face was measured, and the conduction offsets on 40, many of them derived from measured gaps. They were 0.91 and 0.93 eV off (root mean square). Half of the valence offsets were within 0.38 eV, but 19 missed by over 1 eV, and the worst by 3.9 eV. Sorted afterwards, those with a face that is said to be made neutral by a partly filled plane, or with a warning of a field, did no better than predicting no change, and those with a gap of over 6 eV were about 1.2 eV off. The work and the dipole are unchecked. About a fifth of the library was added after this comparison: most of its magnets, ordered alloys and semimetals, every crystal of over 24 atoms, and those with Pr, Nd or a noble gas.", "properties": {"valence offset": {"bar": "missed, with a mean error in a change of 0.92 eV, against a bar of 0.35 and 1.76 for predicting no change", "least_change_taken_as_resolved": "0.95 eV"}, "conduction offset": {"bar": "missed, with a mean error in a change of 0.70 eV, against a bar of 0.35 and 1.42 for predicting no change", "least_change_taken_as_resolved": "0.95 eV"}}}, "known_limit": "Our DFT code often warns that a k-mesh, which is shifted off Γ, lacks the crystal's symmetry. For 107 bulk crystals with that warning, the HSE06 gaps were within 0.1 eV of VASP's. Its effect on the slabs is untested.", "warnings": ["Nothing tests how far the two crystals would react in time, or whether this interface could be grown. Other faces, endings or oxygen contents can give very different values."], "caution": "Some of these results are doubtful; see the notes after them.", "substrate": {"formula": "Si3N4", "space_group": "P6_3/m", "lattice_lengths_A": [7.597, 7.597, 2.903], "face": "(10-10)", "cells_in_the_ending": 1, "outer_planes_before_relaxing": "Si, N₃ at 0.6 Å, Si at 1.1 Å, Si at 1.5 Å", "on_the_relaxed_bare_face": "each element's outermost atom lies at a depth of 0.0 Å for N and 0.1 Å for Si", "hse06_gap_eV": 5.79, "r2scan_rvv10_gap_without_spin_orbit_coupling_eV": 4.97, "spin_orbit_coupling_included": false, "bare_ionisation_energy_eV": 7.53, "bare_electron_affinity_eV": 1.74}, "film": {"formula": "ZnSe", "space_group": "F-43m", "lattice_lengths_A": [5.645, 5.645, 5.645], "face": "(110)", "cells_in_the_ending": 1, "outer_planes_before_relaxing": "ZnSe, ZnSe at 2.0 Å", "on_the_relaxed_bare_face": "each element's outermost atom lies at a depth of 0.0 Å for Se and 0.7 Å for Zn", "note": "The lattice lengths are the unstrained crystal's, and the bare levels the strained film's.", "hse06_gap_eV": 2.34, "r2scan_rvv10_gap_without_spin_orbit_coupling_eV": 1.87, "spin_orbit_coupling_included": true, "bare_ionisation_energy_eV": 6.16, "bare_electron_affinity_eV": 3.82}, "fit": "2 cells of ZnSe(110) on 2 of Si₃N₄(10-10), with [001] along [0001], in 44.1 Å² and 124 atoms; the film is strained by +2.9% and −4.8% in the plane and +0.0% along its normal", "values": {"valence_offset_eV": 0.85, "conduction_offset_eV": -2.6, "work_of_separation_J_per_m2": 1.12, "shortest_distance_across_A": 1.99, "interface_dipole_eV": -0.52, "alignment": "straddling (type I), with the lower conduction edge in ZnSe and the higher valence edge in ZnSe"}, "standard_errors": {}, "definitions": {"valence_offset_eV": "The film's valence edge less the substrate's.", "conduction_offset_eV": "The film's conduction edge less the substrate's.", "work_of_separation_J_per_m2": "The energy to part the interface into two relaxed slabs, with the film still strained.", "shortest_distance_across_A": "The shortest distance between an atom of the substrate and one of the film.", "interface_dipole_eV": "How far joining raises the film's levels against the substrate's, from where a common vacuum level puts them."}, "search": ["the learned potential PET-MAD, with D3's dispersion, relaxed 32 placings, and has a work of separation of 1.13 J/m² for this one", "Si₃N₄ ends, before relaxing and in one cell of its face, in Si, N₃ at 0.6 Å, Si at 1.1 Å, Si at 1.5 Å", "ZnSe ends, before relaxing and in one cell of its face, in ZnSe, ZnSe at 2.0 Å"], "other_endings": [], "bonding": "shortest distance across 1.99 Å (Zn–N, the film's atom first); contacts within 1.17 times their covalent radii and 0.7 Å of both atoms' shortest: Zn–N 4.5 per nm² at 1.99–2.04 Å, Se–Si 2.3 per nm² at 2.28 Å", "structure": {"cell_A": [[5.805, 0.0, 0.0], [0.0, 7.597, 0.0], [0.0, 0.0, 51.84]], "symbols": "Si N N N Si Si N N Si Si N N N Si Si N N N Si Si N N Si Si N N N Si Si N N N Si Si N N Si Si N N N Si Si N N N Si Si N N Si Si N N N Si Si N N N Si Si N N Si Si N N N Si Si N N N Si Si N N Si Si N N N Si Zn Se Zn Se Zn Se Zn Se Zn Se Zn Se Zn Se Zn Se Zn Se Zn Se Zn Se Zn Se Zn Se Zn Se Zn Se Zn Se Zn Se Zn Se Zn Se Zn Se", "substrate_atoms": 84, "positions_from_the_learned_potential_A": [[0.72, 7.37, 6.72], [2.18, 3.79, 6.54], [2.18, 6.57, 6.65], [0.73, 1.39, 6.84], [2.18, 2.33, 7.24], [2.18, 5.01, 7.61], [0.73, 5.27, 8.56], [2.18, 2.35, 9.0], [0.73, 2.41, 9.94], [0.72, 5.4, 10.3], [2.18, 6.23, 10.74], [0.73, 1.01, 10.96], [0.73, 3.8, 10.97], [2.18, 0.22, 11.45], [0.73, 3.58, 12.69], [2.18, 7.6, 13.17], [2.18, 2.78, 13.19], [0.73, 5.17, 13.39], [2.18, 6.0, 13.84], [2.18, 1.38, 14.21], [0.73, 1.41, 15.16], [2.18, 6.19, 15.56], [0.73, 6.22, 16.51], [0.73, 1.59, 16.88], [2.18, 2.43, 17.33], [0.73, 4.82, 17.53], [0.73, 0.0, 17.55], [2.18, 4.01, 18.03], [0.73, 7.38, 19.27], [2.18, 3.82, 19.75], [2.18, 6.59, 19.81], [0.73, 1.39, 19.92], [2.18, 2.21, 20.36], [2.18, 5.17, 20.83], [0.73, 5.2, 21.79], [2.18, 2.37, 22.08], [0.72, 2.41, 23.0], [0.7, 5.13, 23.56], [2.18, 6.0, 24.02], [0.72, 0.8, 23.75], [0.68, 3.58, 24.17], [2.19, 0.05, 23.85], [3.63, 7.37, 6.72], [5.08, 3.79, 6.54], [5.08, 6.57, 6.65], [3.63, 1.39, 6.84], [5.08, 2.33, 7.24], [5.08, 5.01, 7.61], [3.63, 5.27, 8.56], [5.08, 2.35, 9.0], [3.63, 2.41, 9.94], [3.63, 5.4, 10.3], [5.08, 6.23, 10.74], [3.63, 1.01, 10.96], [3.63, 3.8, 10.97], [5.08, 0.22, 11.45], [3.63, 3.58, 12.69], [5.08, 7.6, 13.17], [5.08, 2.78, 13.19], [3.63, 5.17, 13.39], [5.08, 6.0, 13.84], [5.08, 1.38, 14.21], [3.63, 1.41, 15.16], [5.08, 6.19, 15.56], [3.63, 6.22, 16.51], [3.63, 1.59, 16.88], [5.08, 2.43, 17.33], [3.63, 4.82, 17.53], [3.63, 0.0, 17.55], [5.08, 4.01, 18.03], [3.63, 7.38, 19.27], [5.08, 3.82, 19.74], [5.08, 6.59, 19.8], [3.63, 1.39, 19.91], [5.08, 2.21, 20.36], [5.08, 5.18, 20.82], [3.63, 5.2, 21.79], [5.08, 2.37, 22.06], [3.64, 2.41, 23.02], [3.65, 5.15, 23.55], [5.08, 6.03, 24.07], [3.65, 0.81, 23.79], [3.65, 3.6, 24.18], [5.1, 0.1, 24.45], [1.47, 0.86, 44.63], [2.67, 2.75, 45.3], [3.94, 6.55, 43.24], [5.45, 0.86, 43.11], [1.07, 0.85, 41.12], [2.58, 6.55, 41.17], [3.96, 6.55, 39.16], [5.46, 0.85, 39.16], [1.06, 0.85, 37.16], [2.56, 6.55, 37.16], [3.96, 6.55, 35.17], [5.46, 0.85, 35.17], [1.06, 0.85, 33.17], [2.56, 6.55, 33.17], [3.99, 6.53, 31.2], [5.42, 0.89, 31.18], [1.36, 1.01, 29.55], [2.48, 6.53, 29.28], [4.18, 6.6, 27.65], [5.18, 0.92, 26.57], [1.47, 4.65, 44.63], [2.67, 6.55, 45.3], [3.94, 2.76, 43.24], [5.45, 4.65, 43.11], [1.07, 4.65, 41.12], [2.58, 2.75, 41.17], [3.96, 2.75, 39.16], [5.46, 4.65, 39.16], [1.06, 4.65, 37.16], [2.56, 2.75, 37.16], [3.96, 2.75, 35.17], [5.46, 4.65, 35.17], [1.06, 4.65, 33.17], [2.56, 2.75, 33.17], [3.87, 2.8, 31.09], [5.46, 4.63, 31.21], [1.04, 4.46, 29.21], [2.72, 2.79, 28.96], [5.04, 3.31, 25.56], [5.69, 4.9, 27.2]], "relaxed_positions_A": [[0.72, 7.37, 6.72], [2.18, 3.79, 6.54], [2.18, 6.57, 6.65], [0.73, 1.39, 6.84], [2.18, 2.33, 7.24], [2.18, 5.01, 7.61], [0.73, 5.27, 8.56], [2.18, 2.35, 9.0], [0.73, 2.41, 9.94], [0.72, 5.4, 10.3], [2.18, 6.23, 10.74], [0.73, 1.01, 10.96], [0.73, 3.8, 10.97], [2.18, 0.22, 11.45], [0.73, 3.58, 12.69], [2.18, 7.6, 13.17], [2.18, 2.78, 13.19], [0.73, 5.17, 13.39], [2.18, 6.0, 13.84], [2.18, 1.38, 14.21], [0.73, 1.41, 15.16], [2.18, 6.19, 15.56], [0.73, 6.22, 16.51], [0.73, 1.59, 16.88], [2.18, 2.43, 17.33], [0.73, 4.82, 17.53], [0.73, 0.0, 17.55], [2.18, 4.01, 18.03], [0.73, 7.38, 19.27], [2.18, 3.82, 19.75], [2.18, 6.59, 19.8], [0.73, 1.39, 19.91], [2.18, 2.21, 20.37], [2.18, 5.18, 20.83], [0.73, 5.21, 21.8], [2.18, 2.36, 22.08], [0.72, 2.41, 23.01], [0.7, 5.14, 23.57], [2.18, 6.01, 24.02], [0.72, 0.81, 23.77], [0.68, 3.59, 24.17], [2.19, 0.05, 23.86], [3.63, 7.37, 6.72], [5.08, 3.79, 6.54], [5.08, 6.57, 6.65], [3.63, 1.39, 6.84], [5.08, 2.33, 7.24], [5.08, 5.01, 7.61], [3.63, 5.27, 8.56], [5.08, 2.35, 9.0], [3.63, 2.41, 9.94], [3.63, 5.4, 10.3], [5.08, 6.23, 10.74], [3.63, 1.01, 10.96], [3.63, 3.8, 10.97], [5.08, 0.22, 11.45], [3.63, 3.58, 12.69], [5.08, 7.6, 13.17], [5.08, 2.78, 13.19], [3.63, 5.17, 13.39], [5.08, 6.0, 13.84], [5.08, 1.38, 14.21], [3.63, 1.41, 15.16], [5.08, 6.19, 15.56], [3.63, 6.22, 16.51], [3.63, 1.59, 16.88], [5.08, 2.43, 17.33], [3.63, 4.82, 17.53], [3.63, 0.0, 17.55], [5.08, 4.01, 18.03], [3.63, 7.38, 19.27], [5.08, 3.82, 19.74], [5.08, 6.58, 19.79], [3.63, 1.39, 19.91], [5.08, 2.21, 20.36], [5.08, 5.18, 20.83], [3.63, 5.2, 21.79], [5.08, 2.37, 22.07], [3.64, 2.41, 23.03], [3.65, 5.16, 23.56], [5.08, 6.04, 24.07], [3.65, 0.81, 23.81], [3.65, 3.61, 24.18], [5.1, 0.1, 24.47], [1.46, 0.86, 44.65], [2.66, 2.76, 45.32], [3.93, 6.56, 43.26], [5.44, 0.86, 43.13], [1.06, 0.86, 41.14], [2.57, 6.56, 41.19], [3.95, 6.55, 39.18], [5.45, 0.86, 39.18], [1.05, 0.86, 37.18], [2.55, 6.55, 37.18], [3.95, 6.55, 35.19], [5.45, 0.86, 35.19], [1.05, 0.86, 33.19], [2.55, 6.55, 33.19], [3.98, 6.53, 31.22], [5.41, 0.89, 31.19], [1.36, 1.01, 29.58], [2.47, 6.52, 29.3], [4.17, 6.58, 27.68], [5.17, 0.92, 26.6], [1.46, 4.66, 44.65], [2.66, 6.56, 45.32], [3.93, 2.76, 43.26], [5.44, 4.66, 43.13], [1.06, 4.66, 41.14], [2.57, 2.76, 41.19], [3.95, 2.76, 39.18], [5.45, 4.66, 39.18], [1.05, 4.66, 37.18], [2.55, 2.76, 37.18], [3.95, 2.76, 35.19], [5.45, 4.66, 35.19], [1.05, 4.66, 33.19], [2.55, 2.76, 33.19], [3.85, 2.8, 31.11], [5.45, 4.63, 31.22], [1.03, 4.46, 29.23], [2.71, 2.79, 28.98], [5.04, 3.32, 25.58], [5.72, 4.92, 27.18]], "largest_force_eV_per_A": 0.038}, "notes_on_the_results": {"warnings": ["Alone, the slab of Si₃N₄ has states deep in its gap, as a face that isn't fully reconstructed does. Its bare levels, the dipole and the work may therefore be far from a real surface's, and so may the line-up where the crystals hardly bond.", "The joined cell has rearranged, moving an atom of Zn in ZnSe by 2.0 Å, and another search could end elsewhere."]}, "run_times": ["structure search with the learned potential PET-MAD and D3 (124 atoms): 271 s on 16 vCPUs (Intel Xeon).", "r²SCAN+rVV10 potentials and edges of a bulk crystal in our DFT code, 2 runs (2 to 14 atoms): 5 to 7 s each on 16 vCPUs (AMD EPYC, Intel Xeon).", "HSE06 band edges of a bulk crystal in our DFT code, 2 runs (2 to 14 atoms): 6 to 12 s each on 16 vCPUs (AMD EPYC).", "r²SCAN+rVV10 relaxation of a slab in our DFT code, 3 runs (40 to 124 atoms): 25 to 193 s each on 16 vCPUs (Intel Xeon).", "r²SCAN+rVV10 single point of a slab in our DFT code, 3 runs (40 to 124 atoms): 40 to 273 s each on 16 vCPUs (AMD EPYC, Intel Xeon)."]}